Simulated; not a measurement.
{"material": "P6₃/mmc Hf₃Al₃C₅(0001) on Pm-3m RbMnF₃(111)", "family": "metals on semiconductors and insulators", "design": {"substrate": "RbMnF3", "film": "Hf3Al3C5", "fit": 1}, "method": "One abrupt interface between two stoichiometric slabs in vacuum, at 0 K, with the film strained to the substrate. Indices are on the axes of each space group's standard setting. Each crystal was relaxed beforehand in r²SCAN+rVV10 in VASP. The learned potential PET-MAD ranked its faces and endings, and with D3 chose the arrangement, and but for magnetic metals and some other magnets set the film's thinning and inner displacements and each slab's far face, which DFT holds as they are. r²SCAN+rVV10 in our DFT code (PAW, 480 eV, dipole correction) relaxed up to 6 Å on each side of the interface, and the same atoms of each slab alone, for up to three pairs of endings. The values are those of the pair with the highest work of separation less the cost of its two cuts, which is the potential's less what the bare slabs gain in DFT. Band edges are those of the unstrained bulk crystals in HSE06, plus any spin–orbit shift from r²SCAN in VASP, lined up by the atoms' potentials in each slab's middle, and followed to the interface along any field there.", "check_against_measurements": {"summary": "The barriers were compared with published measurements on 249 pairs, whatever face was measured and with a pair's two barriers related by its measured gap, and were 0.45 eV off for electrons and 0.53 for holes (root mean square), with the largest misses on wide gaps. Their differences between two substrates under one metal beat predicting none, though for electrons only narrowly without the gaps of over 5 eV, but those between two metals on one substrate didn't: they were 0.44 eV off against 0.38, though 70% of those measured at 0.2 eV or more had the right sign. The works were compared with those of 62 pairs, mostly from liquid drops on ceramics or glass and then raised by 28% (the median by which the solid metals' calculated surface energies exceed their liquids' measured surface tensions), and were 0.76 J/m² too high on average, most of all on nitrides, SiC and diamond, and their differences were worse than predicting none (1.04 against 0.54 J/m²). The dipole is unchecked. Where two metals' barriers were calculated to differ by 0.65 eV or more, the measured difference was typically a third of that, so a ranking of metals is the calculation's, and may not hold in real contacts. The 25 electron barriers that were calculated at 0.6 eV or less, with 1.5 eV or more for holes, were 0.5 eV too low on average. About a fifth of the library was added after this comparison: most of its magnets, ordered alloys and semimetals, every crystal of over 24 atoms, and those with Pr, Nd or a noble gas. Eleven electron barriers with those metals, seven of them Cr's, were then 0.77 eV off, or 0.43 without Cr on BN, which was 2.2 eV too low. Three more were stopped unfinished.", "properties": {"electron barrier": {"bar": "missed, with an error in a change of substrate of 0.63 eV, against a bar of 0.40 and 1.31 for predicting no change", "least_change_taken_as_resolved": "0.65 eV"}, "hole barrier": {"bar": "missed, with an error in a change of substrate of 0.80 eV, against a bar of 0.40 and 1.71 for predicting no change", "least_change_taken_as_resolved": "0.8 eV"}}, "failed": {"a barrier's change between two metals on one substrate": "an error of 0.44 eV, against a bar of 0.40 and 0.38 for predicting no change", "work of separation": "an error in a change of 1.04 J/m², against a bar of 0.45 and 0.54 for predicting no change"}}, "known_limit": "Against measurements of liquid metals on crystals with a gap, this method's works of separation did worse than predicting no change. They are those of ideal, clean faces, and can be many times the measured ones, above all on diamond, SiC and nitrides. Our DFT code often warns that a k-mesh, which is shifted off Γ, lacks the crystal's symmetry. For 107 bulk crystals with that warning, the HSE06 gaps were within 0.1 eV of VASP's. Its effect on the slabs is untested.", "warnings": ["HSE06 can miss a magnet's gap by over 1 eV. It makes those of iron(III)'s and chromium(III)'s oxides too wide, and those of manganese(II)'s compounds too narrow.", "Nothing tests how far the two crystals would react in time, or whether this interface could be grown. Other faces, endings or oxygen contents can give very different values."], "caution": "Some of these results are doubtful; see the notes after them.", "substrate": {"formula": "RbMnF3", "space_group": "Pm-3m", "lattice_lengths_A": [4.2, 4.2, 4.2], "face": "(111)", "cells_in_the_ending": 2, "outer_planes_before_relaxing": "F₂, Mn₂ at 1.2 Å, Rb₂F₆ at 2.4 Å", "on_the_relaxed_bare_face": "each element's outermost atom lies at a depth of 0.0 Å for F, 1.1 Å for Mn and 2.1 Å for Rb", "space_group_note": "The group is that without the spins. The cell was relaxed in a magnetic order of lower symmetry.", "hse06_gap_eV": 5.49, "r2scan_rvv10_gap_without_spin_orbit_coupling_eV": 3.63, "spin_orbit_coupling_included": false, "bare_ionisation_energy_eV": 7.48, "bare_electron_affinity_eV": 2.0}, "film": {"formula": "Hf3Al3C5", "space_group": "P6_3/mmc", "lattice_lengths_A": [3.312, 3.312, 27.327], "face": "(0001)", "cells_in_the_ending": 1, "outer_planes_before_relaxing": "Al, C at 0.7 Å, Hf at 2.2 Å", "on_the_relaxed_bare_face": "each element's outermost atom lies at a depth of 0.0 Å for Al, 0.5 Å for C and 2.2 Å for Hf", "note": "The lattice lengths are the unstrained crystal's, and the bare levels the strained film's.", "bare_work_function_eV": 2.74}, "fit": "6 cells of Hf₃Al₃C₅(0001) on 2 of RbMnF₃(111), with [1-100] along [1-10], in 61.1 Å² and 146 atoms; the film is strained by +3.5% and +3.5% in the plane and −1.8% along its normal", "values": {"electron_barrier_eV": 2.75, "hole_barrier_eV": 2.74, "work_of_separation_J_per_m2": 1.58, "shortest_distance_across_A": 1.69, "interface_dipole_eV": -2.0}, "standard_errors": {}, "definitions": {"electron_barrier_eV": "The substrate's conduction edge less the Fermi level.", "hole_barrier_eV": "The Fermi level less the substrate's valence edge.", "work_of_separation_J_per_m2": "The energy to part the interface into two relaxed slabs, with the film still strained.", "shortest_distance_across_A": "The shortest distance between an atom of the substrate and one of the film.", "interface_dipole_eV": "How far joining raises the film's levels against the substrate's, from where a common vacuum level puts them."}, "search": ["the learned potential PET-MAD, with D3's dispersion, relaxed 32 placings of 4 pairs of endings, and has a work of separation of 1.92 J/m² for this one", "RbMnF₃(111) is made neutral by a partly filled outer plane, and ends, before relaxing and in 2 cells of its face, in F₂, Mn₂ at 1.2 Å, Rb₂F₆ at 2.4 Å", "Hf₃Al₃C₅ ends, before relaxing and in one cell of its face, in Al, C at 0.7 Å, Hf at 2.2 Å", "the potential has no spin, and was given Zn in place of Mn"], "other_endings": ["in the same DFT with RbMnF₃ ending in Rb₂F₄, Mn₂ at 1.2 Å, Rb₂F₆ at 2.4 Å, which ranks 0.43 J/m² behind: electron barrier 1.79 eV, hole barrier 3.70 eV, dipole +0.54 eV and work of separation 1.20 J/m², with a bare ionisation energy of 5.89 eV for RbMnF₃ and Al–F nearest across (its joined cell's furthest atom, of F, moved 0.77 Å)", "in the same DFT with Hf₃Al₃C₅ ending in AlC, Al at 2.0 Å, C at 2.7 Å, which ranks 0.59 J/m² behind: electron barrier 4.04 eV, hole barrier 1.44 eV, dipole −1.37 eV and work of separation 1.03 J/m², with a bare work function of 4.67 eV for Hf₃Al₃C₅ and Al–F nearest across (its joined cell's furthest atom, of F, moved 1.33 Å; less sure, for a field in a slab and a rearranged joined cell)"], "bonding": "shortest distance across 1.69 Å (Al–F, the film's atom first); contacts within 1.17 times their covalent radii and 0.7 Å of both atoms' shortest: Al–F 3.3 per nm² at 1.69 Å, Al–Mn 3.3 per nm² at 2.67 Å", "magnetism": ["bulk RbMnF₃ is antiferromagnetic, with 4.6 µB on Mn, which came lowest from 4 collinear starts in VASP's r²SCAN before it was relaxed, by 14 meV for each magnetic atom; longer and non-collinear orders weren't tried, and the real crystal's may differ", "in our DFT code's spheres, which differ from VASP's, its magnetic atoms nearest the interface have 4.0 µB on Mn, against 3.8 µB on Mn at the bare face; inside the slab they have 4.1 to 4.2 µB on Mn", "RbMnF₃'s cells are counted as magnetic ones, and its slab's moments needn't cancel", "RbMnF₃'s edges leave out spin–orbit coupling", "with spins started as in the bulk, the joined cell has 0.0 µB, and its parts 0.0"], "moments_of_the_structures_atoms_bohr_magnetons": [0.07, 0.07, 0.0, 0.07, 0.07, 0.0, 3.88, 3.88, 0.0, -0.0, -0.0, 0.01, 0.0, -0.0, -0.0, 0.01, -4.08, -4.08, 0.0, 0.0, -0.0, 0.0, 0.0, 0.0, -0.0, 0.0, 4.12, 4.12, -0.0, -0.0, -0.0, -0.0, -0.0, -0.0, -0.0, -0.0, -4.2, -4.2, -0.0, -0.0, -0.0, 0.0, -0.0, -0.0, -0.0, 0.0, 4.2, 4.2, 0.0, -0.0, -0.0, 0.0, 0.0, -0.0, -0.0, 0.0, -4.19, -4.19, -0.0, -0.0, -0.0, -0.0, -0.0, -0.0, -0.0, -0.0, 4.19, 4.19, -0.0, -0.01, -0.01, -0.01, -0.0, -0.01, -0.01, -0.01, -4.02, -4.02, -0.01, -0.01, 0.0, 0.0, -0.0, 0.0, -0.0, 0.0, 0.0, -0.0, 0.0, -0.02, 0.0, 0.0, 0.0, 0.0, 0.0, -0.0, 0.0, 0.0, -0.0, 0.0, -0.01, 0.03, 0.0, 0.0, 0.0, 0.0, -0.0, 0.0, 0.0, -0.0, 0.0, -0.01, 0.0, 0.0, 0.0, 0.0, 0.0, -0.0, 0.0, 0.0, -0.0, 0.0, -0.01, 0.0, 0.0, 0.0, -0.0, 0.0, -0.0, 0.0, 0.0, -0.0, 0.0, -0.02, 0.0, 0.0, 0.0, 0.0, 0.0, -0.0, 0.0, 0.0, -0.0, 0.0, -0.01, 0.03], "structure": {"cell_A": [[-2.97, 5.144, 0.0], [-8.91, -5.144, 0.0], [0.0, 0.0, 46.08]], "symbols": "F F Rb F F Rb Mn Mn Rb F F F Rb F F F Mn Mn F F F Rb F F F Rb Mn Mn Rb F F F Rb F F F Mn Mn F F F Rb F F F Rb Mn Mn Rb F F F Rb F F F Mn Mn F F F Rb F F F Rb Mn Mn Rb F F F Rb F F F Mn Mn F F Al C Al C Hf C Hf C Hf C Al Al C Al C Hf C Hf C Hf C Al Al C Al C Hf C Hf C Hf C Al Al C Al C Hf C Hf C Hf C Al Al C Al C Hf C Hf C Hf C Al Al C Al C Hf C Hf C Hf C Al", "substrate_atoms": 80, "positions_from_the_learned_potential_A": [[-7.21, -2.53, 7.17], [-8.77, 0.17, 7.16], [-2.99, 5.13, 7.0], [-4.23, 2.62, 7.16], [-2.83, 0.17, 7.16], [-5.96, -0.01, 7.0], [-6.05, -3.49, 8.33], [-3.08, 1.65, 8.33], [-5.88, 3.46, 9.28], [-7.36, 0.95, 9.37], [-5.83, -1.7, 9.37], [-10.44, 0.83, 9.48], [-8.85, -1.68, 9.28], [-1.42, 0.95, 9.37], [-2.86, 3.44, 9.38], [-4.5, 0.83, 9.48], [-2.98, 5.14, 10.59], [-5.95, -0.0, 10.59], [-4.45, -0.86, 11.73], [-5.94, 1.72, 11.73], [-1.48, -0.86, 11.68], [-8.89, 1.72, 11.76], [-10.38, -0.86, 11.73], [-8.91, -3.42, 11.73], [-7.42, -0.86, 11.68], [-2.95, 1.72, 11.76], [-5.94, 3.43, 12.85], [-8.91, -1.71, 12.85], [-2.97, 5.14, 14.06], [-4.45, 2.57, 14.06], [-2.97, -0.0, 14.06], [-7.42, 2.57, 14.06], [-5.94, 0.0, 14.06], [-7.42, -2.57, 14.06], [-8.91, 0.0, 14.06], [-1.48, 2.57, 14.06], [-5.94, -3.43, 15.27], [-2.97, 1.71, 15.27], [-1.48, 0.86, 16.48], [-2.97, 3.43, 16.48], [-10.39, 0.86, 16.48], [-5.94, 3.43, 16.48], [-7.42, 0.86, 16.48], [-5.94, -1.71, 16.48], [-4.45, 0.86, 16.48], [-8.91, -1.71, 16.48], [-2.97, 5.14, 17.7], [-5.94, 0.0, 17.7], [-5.94, -3.43, 18.91], [-10.39, -0.86, 18.91], [-8.91, -3.43, 18.91], [-4.45, 4.29, 18.91], [-2.97, 1.71, 18.91], [-4.45, -0.86, 18.91], [-5.94, 1.71, 18.91], [-7.42, -0.86, 18.91], [-5.94, 3.43, 20.02], [-8.91, -1.71, 20.02], [-7.43, -2.57, 21.21], [-8.9, 0.02, 21.22], [-7.46, 2.54, 21.22], [-0.01, 0.0, 21.2], [-4.46, 2.58, 21.22], [-2.96, 0.02, 21.22], [-1.52, 2.54, 21.22], [-5.94, 0.0, 21.2], [-5.94, -3.43, 22.44], [-2.97, 1.72, 22.44], [-3.02, -1.71, 23.33], [-7.38, 0.85, 23.66], [-5.92, -1.7, 23.58], [-10.37, 0.86, 23.55], [-8.96, -1.72, 23.33], [-1.44, 0.85, 23.66], [-2.94, 3.45, 23.58], [-4.43, 0.86, 23.55], [-11.82, -0.01, 24.72], [-5.88, -0.01, 24.72], [-5.29, 3.38, 25.72], [-8.26, -1.77, 25.72], [-1.54, -0.08, 39.08], [-3.52, -0.09, 38.9], [-3.52, -0.08, 36.94], [-1.54, -0.08, 36.05], [-2.53, 1.63, 34.69], [-3.52, -0.08, 33.42], [-1.55, -0.08, 32.12], [-2.53, 1.63, 30.76], [-3.54, -0.09, 29.54], [-1.57, -0.06, 28.09], [-2.52, 1.63, 27.45], [-4.51, -1.8, 39.08], [-6.49, -1.8, 38.9], [-6.49, -1.8, 36.94], [-4.51, -1.8, 36.05], [-5.5, -0.08, 34.69], [-6.49, -1.8, 33.42], [-4.5, -1.81, 32.11], [-5.5, -0.08, 30.77], [-6.48, -1.77, 29.54], [-4.51, -1.83, 28.02], [-5.52, -0.07, 27.18], [-4.51, 1.63, 39.08], [-6.49, 1.63, 38.9], [-6.49, 1.63, 36.94], [-4.51, 1.63, 36.05], [-5.5, 3.34, 34.69], [-6.49, 1.63, 33.42], [-4.5, 1.64, 32.11], [-5.5, 3.34, 30.75], [-6.47, 1.6, 29.55], [-4.47, 1.64, 28.06], [-5.48, 3.34, 27.37], [-7.48, -3.51, 39.08], [-9.46, -3.52, 38.9], [-9.46, -3.51, 36.94], [-7.48, -3.51, 36.05], [-8.47, -1.8, 34.69], [-9.46, -3.51, 33.42], [-7.47, -3.51, 32.11], [-8.47, -1.8, 30.75], [-9.44, -3.54, 29.55], [-7.44, -3.51, 28.06], [-8.46, -1.8, 27.37], [-7.48, -0.08, 39.08], [-9.46, -0.09, 38.9], [-9.46, -0.08, 36.94], [-7.48, -0.08, 36.05], [-8.47, 1.63, 34.69], [-9.46, -0.08, 33.42], [-7.48, -0.08, 32.12], [-8.47, 1.63, 30.76], [-9.48, -0.09, 29.54], [-7.51, -0.06, 28.09], [-8.46, 1.63, 27.45], [-10.45, -1.8, 39.08], [-3.52, 3.34, 38.9], [-3.52, 3.35, 36.94], [-10.45, -1.8, 36.05], [-11.44, -0.08, 34.69], [-3.52, 3.34, 33.42], [-10.44, -1.81, 32.11], [-11.44, -0.08, 30.77], [-3.51, 3.38, 29.54], [-10.45, -1.83, 28.02], [-11.46, -0.07, 27.18]], "relaxed_positions_A": [[-7.21, -2.53, 7.17], [-8.77, 0.17, 7.16], [-2.99, 5.13, 7.0], [-4.23, 2.62, 7.16], [-2.83, 0.17, 7.16], [-5.96, -0.01, 7.0], [-6.05, -3.49, 8.33], [-3.08, 1.65, 8.33], [-5.88, 3.46, 9.28], [-7.36, 0.95, 9.37], [-5.83, -1.7, 9.37], [-10.44, 0.83, 9.48], [-8.85, -1.68, 9.28], [-1.42, 0.95, 9.37], [-2.86, 3.44, 9.38], [-4.5, 0.83, 9.48], [-2.98, 5.14, 10.59], [-5.95, -0.0, 10.59], [-4.45, -0.86, 11.73], [-5.94, 1.72, 11.73], [-1.48, -0.86, 11.68], [-8.89, 1.72, 11.76], [-10.38, -0.86, 11.73], [-8.91, -3.42, 11.73], [-7.42, -0.86, 11.68], [-2.95, 1.72, 11.76], [-5.94, 3.43, 12.85], [-8.91, -1.71, 12.85], [-2.97, 5.14, 14.06], [-4.45, 2.57, 14.06], [-2.97, 0.0, 14.06], [-7.42, 2.57, 14.06], [-5.94, 0.0, 14.06], [-7.42, -2.57, 14.06], [-8.91, 0.0, 14.06], [-1.48, 2.57, 14.06], [-5.94, -3.43, 15.27], [-2.97, 1.71, 15.27], [-1.48, 0.86, 16.48], [-2.97, 3.43, 16.48], [-10.39, 0.86, 16.48], [-5.94, 3.43, 16.48], [-7.42, 0.86, 16.48], [-5.94, -1.71, 16.48], [-4.45, 0.86, 16.48], [-8.91, -1.71, 16.48], [-2.97, 5.14, 17.7], [-5.94, 0.0, 17.7], [-5.94, -3.43, 18.91], [-10.39, -0.86, 18.91], [-8.91, -3.43, 18.91], [-4.45, 4.29, 18.91], [-2.97, 1.71, 18.91], [-4.45, -0.86, 18.91], [-5.94, 1.71, 18.91], [-7.42, -0.86, 18.91], [-5.95, 3.42, 20.12], [-8.92, -1.72, 20.12], [-7.43, -2.59, 21.32], [-8.92, 0.01, 21.31], [-7.46, 2.54, 21.3], [-0.03, -0.01, 21.28], [-4.46, 2.56, 21.32], [-2.98, 0.01, 21.31], [-1.52, 2.54, 21.3], [-5.97, -0.01, 21.28], [-5.98, -3.44, 22.59], [-3.01, 1.7, 22.59], [-3.06, -1.73, 23.54], [-7.44, 0.83, 23.78], [-5.97, -1.67, 23.7], [-10.51, 0.81, 23.66], [-9.0, -1.73, 23.54], [-1.5, 0.83, 23.78], [-3.0, 3.48, 23.7], [-4.57, 0.81, 23.66], [-11.9, -0.03, 24.91], [-5.96, -0.03, 24.91], [-5.23, 3.47, 25.99], [-8.2, -1.67, 25.99], [-1.43, -0.05, 39.43], [-3.41, -0.05, 39.25], [-3.4, -0.04, 37.29], [-1.42, -0.05, 36.41], [-2.41, 1.67, 35.04], [-3.4, -0.05, 33.77], [-1.44, -0.05, 32.46], [-2.41, 1.67, 31.13], [-3.41, -0.05, 29.88], [-1.44, -0.03, 28.46], [-2.4, 1.67, 27.8], [-4.4, -1.76, 39.43], [-6.38, -1.76, 39.25], [-6.37, -1.76, 37.29], [-4.39, -1.76, 36.41], [-5.38, -0.05, 35.04], [-6.37, -1.76, 33.77], [-4.39, -1.78, 32.46], [-5.38, -0.05, 31.1], [-6.37, -1.73, 29.89], [-4.38, -1.79, 28.38], [-5.39, -0.03, 27.52], [-4.4, 1.67, 39.43], [-6.38, 1.67, 39.25], [-6.37, 1.67, 37.29], [-4.39, 1.67, 36.41], [-5.38, 3.38, 35.04], [-6.37, 1.67, 33.77], [-4.38, 1.68, 32.46], [-5.38, 3.38, 31.11], [-6.36, 1.65, 29.9], [-4.36, 1.68, 28.4], [-5.36, 3.38, 27.67], [-7.36, -3.48, 39.43], [-9.35, -3.48, 39.25], [-9.34, -3.47, 37.29], [-7.36, -3.48, 36.41], [-8.35, -1.76, 35.04], [-9.34, -3.48, 33.77], [-7.35, -3.47, 32.46], [-8.35, -1.76, 31.11], [-9.33, -3.5, 29.9], [-7.33, -3.47, 28.4], [-8.33, -1.76, 27.67], [-7.36, -0.05, 39.43], [-9.35, -0.05, 39.25], [-9.34, -0.04, 37.29], [-7.36, -0.05, 36.41], [-8.35, 1.67, 35.04], [-9.34, -0.05, 33.77], [-7.38, -0.05, 32.46], [-8.35, 1.67, 31.13], [-9.35, -0.05, 29.88], [-7.38, -0.03, 28.46], [-8.34, 1.67, 27.8], [-10.34, -1.76, 39.43], [-3.41, 3.38, 39.25], [-3.4, 3.39, 37.29], [-10.33, -1.76, 36.41], [-11.32, -0.05, 35.04], [-3.4, 3.38, 33.77], [-10.33, -1.78, 32.46], [-11.32, -0.05, 31.1], [-3.4, 3.41, 29.89], [-10.32, -1.79, 28.38], [-11.33, -0.03, 27.52]], "largest_force_eV_per_A": 0.074}, "notes_on_the_results": {"warnings": ["RbMnF₃'s bare levels, and so the dipole, are those of its partly filled plane, and may be far from a real surface's. So may the line-up, where the crystals hardly bond.", "Hf₃Al₃C₅ has few states at its Fermi level, which its faces, strain or doping can therefore move, and it's calculated without spin–orbit coupling.", "The crystals have begun to react or mix, and the values include that. These atoms have lost at least half of their shortest bonds to their own crystal, and are bonded to the other: 2 F of RbMnF₃ (from Mn to Al)."]}, "run_times": ["structure search with the learned potential PET-MAD and D3 (146 atoms): 393 s on 16 vCPUs (Intel Xeon).", "r²SCAN+rVV10 potentials and edges of a bulk crystal in our DFT code (10 atoms): 14 s on 16 vCPUs (Intel Xeon).", "HSE06 band edges of a bulk crystal in our DFT code (10 atoms): 15 s on 16 vCPUs (AMD EPYC).", "r²SCAN+rVV10 relaxation of a slab in our DFT code, 10 runs (66 to 146 atoms): 76 to 3,660 s each on 16 vCPUs (Intel Xeon).", "r²SCAN+rVV10 single point of a slab in our DFT code, 5 runs (80 to 146 atoms): 210 to 924 s each on 60 vCPUs (AMD EPYC, Intel Xeon).", "r²SCAN+rVV10 single point of a slab in our DFT code, 2 runs (66 atoms): 158 to 164 s each on 16 vCPUs (Intel Xeon)."]}